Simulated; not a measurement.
{"material": "I4/mmm Ba₂ZrO₄(001) on F-43m CdS(100)", "family": "junctions of semiconductors and insulators", "design": {"substrate": "CdS F-43m", "film": "Ba2ZrO4", "fit": 1}, "method": "One abrupt interface between two stoichiometric slabs in vacuum, at 0 K, with the film strained to the substrate. Indices are on the axes of each space group's standard setting. Each crystal was relaxed beforehand in r²SCAN+rVV10 in VASP. The learned potential PET-MAD ranked its faces and endings, and with D3 chose the arrangement, and but for magnetic metals and some other magnets set the film's thinning and inner displacements and each slab's far face, which DFT holds as they are. r²SCAN+rVV10 in our DFT code (PAW, 480 eV, dipole correction) relaxed up to 6 Å on each side of the interface, and the same atoms of each slab alone, for up to three pairs of endings. The values are those of the pair with the highest work of separation less the cost of its two cuts, which is the potential's less what the bare slabs gain in DFT. Band edges are those of the unstrained bulk crystals in HSE06, plus any spin–orbit shift from r²SCAN in VASP, lined up by the atoms' potentials in each slab's middle, and followed to the interface along any field there.", "check_against_measurements": {"summary": "The valence offsets were compared with published measurements on 103 pairs, whatever face was measured, and the conduction offsets on 40, many of them derived from measured gaps. They were 0.91 and 0.93 eV off (root mean square). Half of the valence offsets were within 0.38 eV, but 19 missed by over 1 eV, and the worst by 3.9 eV. Sorted afterwards, those with a face that is said to be made neutral by a partly filled plane, or with a warning of a field, did no better than predicting no change, and those with a gap of over 6 eV were about 1.2 eV off. The work and the dipole are unchecked. About a fifth of the library was added after this comparison: most of its magnets, ordered alloys and semimetals, every crystal of over 24 atoms, and those with Pr, Nd or a noble gas.", "properties": {"valence offset": {"bar": "missed, with a mean error in a change of 0.92 eV, against a bar of 0.35 and 1.76 for predicting no change", "least_change_taken_as_resolved": "0.95 eV"}, "conduction offset": {"bar": "missed, with a mean error in a change of 0.70 eV, against a bar of 0.35 and 1.42 for predicting no change", "least_change_taken_as_resolved": "0.95 eV"}}}, "known_limit": "Our DFT code often warns that a k-mesh, which is shifted off Γ, lacks the crystal's symmetry. For 107 bulk crystals with that warning, the HSE06 gaps were within 0.1 eV of VASP's. Its effect on the slabs is untested.", "warnings": ["Nothing tests how far the two crystals would react in time, or whether this interface could be grown. Other faces, endings or oxygen contents can give very different values."], "caution": "Some of these results are doubtful; see the notes after them.", "substrate": {"formula": "CdS", "space_group": "F-43m", "lattice_lengths_A": [5.862, 5.862, 5.862], "face": "(100)", "cells_in_the_ending": 2, "outer_planes_before_relaxing": "Cd, S₂ at 1.5 Å, Cd₂ at 2.9 Å", "on_the_relaxed_bare_face": "each element's outermost atom lies at a depth of 0.0 Å for Cd and 0.2 Å for S", "hse06_gap_eV": 2.11, "r2scan_rvv10_gap_without_spin_orbit_coupling_eV": 1.5, "spin_orbit_coupling_included": true, "bare_ionisation_energy_eV": 6.21, "bare_electron_affinity_eV": 4.1}, "film": {"formula": "Ba2ZrO4", "space_group": "I4/mmm", "lattice_lengths_A": [4.182, 4.182, 13.431], "face": "(001)", "cells_in_the_ending": 1, "outer_planes_before_relaxing": "BaO, ZrO₂ at 2.1 Å", "on_the_relaxed_bare_face": "each element's outermost atom lies at a depth of 0.0 Å for O, 0.1 Å for Ba and 2.1 Å for Zr", "note": "The lattice lengths are the unstrained crystal's, and the bare levels the strained film's.", "hse06_gap_eV": 4.61, "r2scan_rvv10_gap_without_spin_orbit_coupling_eV": 3.61, "spin_orbit_coupling_included": true, "bare_ionisation_energy_eV": 4.66, "bare_electron_affinity_eV": 0.05}, "fit": "2 cells of Ba₂ZrO₄(001) on 2 of CdS(100), with [110] along [001], in 34.4 Å² and 74 atoms; the film is strained by −0.9% and −0.9% in the plane and +0.8% along its normal", "values": {"valence_offset_eV": -0.46, "conduction_offset_eV": 2.04, "work_of_separation_J_per_m2": 0.92, "shortest_distance_across_A": 2.18, "interface_dipole_eV": -2.01, "alignment": "straddling (type I), with the lower conduction edge in CdS and the higher valence edge in CdS"}, "standard_errors": {}, "definitions": {"valence_offset_eV": "The film's valence edge less the substrate's.", "conduction_offset_eV": "The film's conduction edge less the substrate's.", "work_of_separation_J_per_m2": "The energy to part the interface into two relaxed slabs, with the film still strained.", "shortest_distance_across_A": "The shortest distance between an atom of the substrate and one of the film.", "interface_dipole_eV": "How far joining raises the film's levels against the substrate's, from where a common vacuum level puts them."}, "search": ["the learned potential PET-MAD, with D3's dispersion, relaxed 32 placings of 2 pairs of endings, and has a work of separation of 0.99 J/m² for this one", "CdS(100) is made neutral by a partly filled outer plane, and ends, before relaxing and in 2 cells of its face, in Cd, S₂ at 1.5 Å, Cd₂ at 2.9 Å", "Ba₂ZrO₄ ends, before relaxing and in one cell of its face, in BaO, ZrO₂ at 2.1 Å"], "other_endings": ["in the same DFT with CdS ending in S, Cd₂ at 1.5 Å, S₂ at 2.9 Å, which ranks 0.88 J/m² behind: valence offset +1.65 eV, conduction offset +4.15 eV, dipole −1.53 eV and work of separation 0.34 J/m², with a bare ionisation energy of 7.83 eV for CdS and O–S nearest across (its joined cell's furthest atom, of Cd, moved 0.41 Å; less sure, for charge in r²SCAN's own bands)"], "bonding": "shortest distance across 2.18 Å (O–Cd, the film's atom first); contacts within 1.17 times their covalent radii and 0.7 Å of both atoms' shortest: O–Cd 2.9 per nm² at 2.18 Å, Ba–S 11.6 per nm² at 3.49–3.72 Å", "structure": {"cell_A": [[4.145, 4.145, 0.0], [-4.145, 4.145, 0.0], [0.0, 0.0, 56.0]], "symbols": "Cd S S Cd Cd S S Cd Cd S S Cd Cd S S Cd Cd S S Cd Cd S S Cd Cd S S Cd Cd S S Cd O Ba Zr O O Ba O O Ba Zr O O Ba O O Ba Zr O O Ba O O Ba Zr O O Ba O O Ba Zr O O Ba O O Ba Zr O O Ba O", "substrate_atoms": 32, "positions_from_the_learned_potential_A": [[0.0, 8.28, 7.35], [1.82, 4.14, 7.56], [-1.82, 4.14, 7.55], [-2.07, 6.21, 9.04], [2.07, 6.22, 9.05], [0.0, 2.06, 10.53], [-0.0, 6.23, 10.53], [-0.0, 0.0, 11.98], [-0.0, 4.15, 11.98], [2.07, 4.15, 13.44], [-2.07, 4.15, 13.44], [-2.07, 6.22, 14.91], [-2.07, 2.07, 14.91], [-0.0, 2.07, 16.37], [-0.0, 6.22, 16.37], [-4.15, 4.15, 17.84], [0.0, 4.15, 17.84], [2.07, 4.15, 19.3], [-2.07, 4.15, 19.3], [2.07, 2.07, 20.77], [-2.07, 2.07, 20.77], [-0.0, 2.07, 22.24], [-0.0, 6.22, 22.24], [-4.15, 4.15, 23.7], [0.0, 4.15, 23.7], [2.06, 4.14, 25.16], [-2.06, 4.14, 25.17], [2.05, 2.08, 26.6], [2.05, 6.21, 26.61], [-0.01, 1.83, 28.1], [-0.01, 6.47, 28.1], [-0.08, 4.15, 28.69], [-0.27, 4.15, 48.65], [1.81, 2.07, 48.54], [-0.26, 4.14, 46.57], [-0.27, 2.07, 46.57], [1.81, 4.14, 46.57], [1.81, 2.07, 44.55], [-0.27, 4.15, 44.42], [1.81, 2.07, 41.93], [-0.26, 4.14, 41.81], [1.81, 2.07, 39.8], [1.81, 4.14, 39.8], [-0.26, 2.07, 39.8], [-0.26, 4.14, 37.8], [1.81, 2.07, 37.67], [-0.38, 4.18, 35.17], [1.82, 2.05, 35.04], [-0.24, 4.15, 33.07], [-0.37, 2.09, 33.08], [1.8, 4.04, 33.21], [1.9, 2.12, 30.96], [-0.14, 4.13, 30.9], [3.87, 4.15, 48.65], [1.81, 6.22, 48.54], [3.88, 4.14, 46.57], [-0.27, 6.22, 46.57], [-2.34, 4.14, 46.57], [1.81, 6.21, 44.55], [3.88, 4.15, 44.42], [1.81, 6.21, 41.93], [3.88, 4.14, 41.81], [1.81, 6.21, 39.8], [-2.34, 4.14, 39.8], [-0.26, 6.21, 39.8], [3.88, 4.14, 37.8], [1.81, 6.21, 37.67], [3.98, 4.14, 35.21], [1.81, 6.23, 35.04], [3.89, 4.15, 33.03], [-0.14, 6.21, 33.03], [-2.32, 4.26, 32.89], [1.9, 6.2, 30.96], [3.58, 4.17, 31.05]], "relaxed_positions_A": [[0.0, 8.28, 7.35], [1.82, 4.14, 7.56], [-1.82, 4.14, 7.55], [-2.07, 6.21, 9.04], [2.07, 6.22, 9.05], [0.0, 2.06, 10.53], [-0.0, 6.23, 10.53], [0.0, 0.0, 11.98], [0.0, 4.15, 11.98], [2.07, 4.15, 13.44], [-2.07, 4.15, 13.44], [-2.07, 6.22, 14.91], [-2.07, 2.07, 14.91], [0.0, 2.07, 16.37], [0.0, 6.22, 16.37], [-4.15, 4.15, 17.84], [0.0, 4.15, 17.84], [2.07, 4.15, 19.3], [-2.07, 4.15, 19.3], [2.07, 2.07, 20.77], [-2.07, 2.07, 20.77], [0.0, 2.07, 22.24], [0.0, 6.22, 22.24], [-4.15, 4.15, 23.7], [0.0, 4.15, 23.7], [2.06, 4.15, 25.15], [-2.06, 4.15, 25.16], [2.07, 2.09, 26.61], [2.07, 6.21, 26.61], [0.0, 1.83, 28.11], [0.0, 6.46, 28.11], [-0.09, 4.15, 28.77], [-0.29, 4.15, 48.72], [1.79, 2.07, 48.62], [-0.29, 4.15, 46.65], [-0.29, 2.07, 46.64], [1.79, 4.14, 46.65], [1.79, 2.07, 44.62], [-0.29, 4.15, 44.49], [1.79, 2.07, 42.01], [-0.28, 4.14, 41.88], [1.79, 2.07, 39.88], [1.79, 4.14, 39.88], [-0.28, 2.07, 39.88], [-0.28, 4.14, 37.87], [1.79, 2.07, 37.75], [-0.38, 4.17, 35.23], [1.8, 2.05, 35.12], [-0.26, 4.15, 33.14], [-0.39, 2.09, 33.12], [1.78, 4.03, 33.22], [1.88, 2.12, 31.05], [-0.19, 4.13, 30.95], [3.85, 4.15, 48.72], [1.79, 6.22, 48.62], [3.86, 4.15, 46.65], [-0.29, 6.22, 46.64], [-2.36, 4.14, 46.65], [1.79, 6.22, 44.62], [3.86, 4.15, 44.49], [1.79, 6.22, 42.01], [3.86, 4.14, 41.88], [1.79, 6.22, 39.88], [-2.36, 4.14, 39.88], [-0.28, 6.21, 39.88], [3.86, 4.14, 37.87], [1.79, 6.22, 37.75], [3.93, 4.14, 35.26], [1.79, 6.22, 35.12], [3.88, 4.15, 33.09], [-0.15, 6.21, 33.08], [-2.34, 4.26, 32.97], [1.88, 6.2, 31.05], [3.6, 4.16, 31.1]], "largest_force_eV_per_A": 0.043}, "notes_on_the_results": {"warnings": ["CdS's bare levels, and so the dipole, are those of its partly filled plane, and may be far from a real surface's. So may the line-up, where the crystals hardly bond.", "Alone, the slab of CdS has rearranged, moving an atom of Cd by 1.2 Å, much as in the joined cell. Its bare levels are that slab's, and the work is measured against it."]}, "run_times": ["structure search with the learned potential PET-MAD and D3 (74 atoms): 189 s on 16 vCPUs (AMD EPYC).", "r²SCAN+rVV10 potentials and edges of a bulk crystal in our DFT code, 2 runs (2 to 7 atoms): 8 to 13 s each on 16 vCPUs (AMD EPYC, Intel Xeon).", "HSE06 band edges of a bulk crystal in our DFT code, 2 runs (2 to 7 atoms): 7 to 9 s each on 16 vCPUs (AMD EPYC, Intel Xeon).", "r²SCAN+rVV10 relaxation of a slab in our DFT code, 5 runs (32 to 74 atoms): 49 to 972 s each on 16 vCPUs (Intel Xeon).", "r²SCAN+rVV10 single point of a slab in our DFT code, 5 runs (32 to 74 atoms): 18 to 331 s each on 16 vCPUs (AMD EPYC, Intel Xeon)."]}